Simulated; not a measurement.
{"material": "Pca2₁ ZrO₂(210) on P6₃mc GaN(11-20)", "family": "junctions of semiconductors and insulators", "design": {"substrate": "GaN", "film": "ZrO2 Pca2_1", "fit": 1}, "method": "One abrupt interface between two stoichiometric slabs in vacuum, at 0 K, with the film strained to the substrate. Indices are on the axes of each space group's standard setting. Each crystal was relaxed beforehand in r²SCAN+rVV10 in VASP. The learned potential PET-MAD ranked its faces and endings, and with D3 chose the arrangement, and but for magnetic metals and some other magnets set the film's thinning and inner displacements and each slab's far face, which DFT holds as they are. r²SCAN+rVV10 in our DFT code (PAW, 480 eV, dipole correction) relaxed up to 6 Å on each side of the interface, and the same atoms of each slab alone, for up to three pairs of endings. The values are those of the pair with the highest work of separation less the cost of its two cuts, which is the potential's less what the bare slabs gain in DFT. Band edges are those of the unstrained bulk crystals in HSE06, plus any spin–orbit shift from r²SCAN in VASP, lined up by the atoms' potentials in each slab's middle, and followed to the interface along any field there.", "check_against_measurements": {"summary": "The valence offsets were compared with published measurements on 103 pairs, whatever face was measured, and the conduction offsets on 40, many of them derived from measured gaps. They were 0.91 and 0.93 eV off (root mean square). Half of the valence offsets were within 0.38 eV, but 19 missed by over 1 eV, and the worst by 3.9 eV. Sorted afterwards, those with a face that is said to be made neutral by a partly filled plane, or with a warning of a field, did no better than predicting no change, and those with a gap of over 6 eV were about 1.2 eV off. The work and the dipole are unchecked. About a fifth of the library was added after this comparison: most of its magnets, ordered alloys and semimetals, every crystal of over 24 atoms, and those with Pr, Nd or a noble gas.", "properties": {"valence offset": {"bar": "missed, with a mean error in a change of 0.92 eV, against a bar of 0.35 and 1.76 for predicting no change", "least_change_taken_as_resolved": "0.95 eV"}, "conduction offset": {"bar": "missed, with a mean error in a change of 0.70 eV, against a bar of 0.35 and 1.42 for predicting no change", "least_change_taken_as_resolved": "0.95 eV"}}}, "warnings": ["Nothing tests how far the two crystals would react in time, or whether this interface could be grown. Other faces, endings or oxygen contents can give very different values."], "substrate": {"formula": "GaN", "space_group": "P6_3mc", "lattice_lengths_A": [3.182, 3.182, 5.183], "face": "(11-20)", "cells_in_the_ending": 1, "outer_planes_before_relaxing": "Ga₂N₂, Ga₂N₂ at 1.6 Å", "on_the_relaxed_bare_face": "each element's outermost atom lies at a depth of 0.0 Å for N and 0.2 Å for Ga", "hse06_gap_eV": 3.2, "r2scan_rvv10_gap_without_spin_orbit_coupling_eV": 2.32, "spin_orbit_coupling_included": true, "bare_ionisation_energy_eV": 6.62, "bare_electron_affinity_eV": 3.43}, "film": {"formula": "ZrO2", "space_group": "Pca2_1", "lattice_lengths_A": [5.272, 5.064, 5.085], "face": "(210)", "cells_in_the_ending": 1, "outer_planes_before_relaxing": "ZrO, ZrO at 0.3 Å, O₃ at 0.7 Å, O₂ at 1.1 Å", "on_the_relaxed_bare_face": "each element's outermost atom lies at a depth of 0.0 Å for O and 0.7 Å for Zr", "note": "The lattice lengths are the unstrained crystal's, and the bare levels the strained film's.", "hse06_gap_eV": 5.5, "r2scan_rvv10_gap_without_spin_orbit_coupling_eV": 4.39, "spin_orbit_coupling_included": true, "bare_ionisation_energy_eV": 7.58, "bare_electron_affinity_eV": 2.08}, "fit": "1 cell of ZrO₂(210) on 2 of GaN(11-20), with [001] along [0001], in 57.1 Å² and 192 atoms; the film is strained by +1.9% and −3.5% in the plane and +1.1% along its normal", "values": {"valence_offset_eV": -1.47, "conduction_offset_eV": 0.83, "work_of_separation_J_per_m2": 1.59, "shortest_distance_across_A": 1.91, "interface_dipole_eV": -0.52, "alignment": "straddling (type I), with the lower conduction edge in GaN and the higher valence edge in GaN"}, "standard_errors": {}, "definitions": {"valence_offset_eV": "The film's valence edge less the substrate's.", "conduction_offset_eV": "The film's conduction edge less the substrate's.", "work_of_separation_J_per_m2": "The energy to part the interface into two relaxed slabs, with the film still strained.", "shortest_distance_across_A": "The shortest distance between an atom of the substrate and one of the film.", "interface_dipole_eV": "How far joining raises the film's levels against the substrate's, from where a common vacuum level puts them."}, "search": ["the learned potential PET-MAD, with D3's dispersion, relaxed 32 placings, and has a work of separation of 1.57 J/m² for this one", "GaN ends, before relaxing and in one cell of its face, in Ga₂N₂, Ga₂N₂ at 1.6 Å", "ZrO₂ ends, before relaxing and in one cell of its face, in ZrO, ZrO at 0.3 Å, O₃ at 0.7 Å, O₂ at 1.1 Å"], "other_endings": [], "bonding": "shortest distance across 1.91 Å (O–Ga, the film's atom first); contacts within 1.17 times their covalent radii and 0.7 Å of both atoms' shortest: O–Ga 7.0 per nm² at 1.91–2.17 Å, Zr–N 7.0 per nm² at 2.34–2.73 Å", "structure": {"cell_A": [[5.183, 0.0, 0.0], [0.0, 11.024, 0.0], [0.0, 0.0, 50.4]], "symbols": "Ga Ga N N Ga Ga N N Ga Ga N N Ga Ga N N Ga Ga N N Ga Ga N N Ga Ga N N Ga Ga N N Ga Ga N N Ga Ga N N Ga Ga N N Ga Ga N N Ga Ga N N Ga Ga N N Ga Ga N N Ga Ga N N Ga Ga N N Ga Ga N N Ga Ga N N Ga Ga N N Ga Ga N N Ga Ga N N Ga Ga N N Ga Ga N N O Zr Zr O O O O O O Zr Zr O O Zr Zr O O O O O O Zr Zr O O Zr Zr O O O O O O Zr Zr O O Zr Zr O O O O O O Zr Zr O O Zr Zr O O O O O O Zr Zr O O Zr Zr O O O O O O Zr Zr O O Zr Zr O O O O O O Zr Zr O O Zr Zr O O O O O O Zr Zr O", "substrate_atoms": 96, "positions_from_the_learned_potential_A": [[5.06, 0.73, 6.83], [2.46, 4.78, 6.83], [3.25, 0.93, 6.6], [0.66, 4.57, 6.6], [5.18, 3.65, 8.15], [2.59, 1.86, 8.15], [3.23, 3.68, 8.19], [0.64, 1.84, 8.19], [5.18, 0.91, 9.81], [2.59, 4.6, 9.81], [3.22, 0.93, 9.78], [0.63, 4.58, 9.78], [5.18, 3.67, 11.37], [2.59, 1.84, 11.37], [3.23, 3.67, 11.37], [0.64, 1.84, 11.37], [5.18, 0.92, 12.96], [2.59, 4.59, 12.96], [3.23, 0.92, 12.96], [0.64, 4.59, 12.96], [5.18, 3.67, 14.55], [2.59, 1.84, 14.55], [3.23, 3.67, 14.55], [0.64, 1.84, 14.55], [5.18, 0.92, 16.15], [2.59, 4.59, 16.15], [3.23, 0.92, 16.15], [0.64, 4.59, 16.15], [5.18, 3.67, 17.74], [2.59, 1.84, 17.74], [3.23, 3.67, 17.74], [0.64, 1.84, 17.74], [5.18, 0.91, 19.34], [2.58, 4.6, 19.31], [3.23, 0.92, 19.31], [0.63, 4.58, 19.34], [5.15, 3.64, 20.94], [2.57, 1.85, 20.89], [3.2, 3.68, 20.87], [0.62, 1.8, 20.95], [5.17, 0.87, 22.59], [2.53, 4.65, 22.44], [3.21, 0.95, 22.48], [0.56, 4.54, 22.57], [4.82, 3.49, 24.09], [2.38, 2.0, 23.9], [2.98, 3.78, 24.02], [0.5, 1.81, 24.16], [5.06, 6.24, 6.83], [2.46, 10.3, 6.83], [3.25, 6.45, 6.6], [0.66, 10.09, 6.6], [5.18, 9.17, 8.15], [2.59, 7.37, 8.15], [3.23, 9.19, 8.19], [0.64, 7.35, 8.19], [5.18, 6.42, 9.81], [2.59, 10.11, 9.81], [3.22, 6.44, 9.78], [0.63, 10.09, 9.78], [5.18, 9.19, 11.37], [2.59, 7.35, 11.37], [3.23, 9.19, 11.37], [0.64, 7.35, 11.37], [5.18, 6.43, 12.96], [2.59, 10.11, 12.96], [3.23, 6.43, 12.96], [0.64, 10.11, 12.96], [5.18, 9.19, 14.55], [2.59, 7.35, 14.55], [3.23, 9.19, 14.55], [0.64, 7.35, 14.55], [5.18, 6.43, 16.15], [2.59, 10.11, 16.15], [3.23, 6.43, 16.15], [0.64, 10.11, 16.15], [5.18, 9.19, 17.74], [2.59, 7.35, 17.74], [3.23, 9.19, 17.74], [0.64, 7.35, 17.74], [0.0, 6.42, 19.32], [2.6, 10.12, 19.32], [3.24, 6.43, 19.3], [0.65, 10.1, 19.34], [0.04, 9.18, 20.94], [2.62, 7.38, 20.88], [3.27, 9.21, 20.89], [0.67, 7.34, 20.9], [0.04, 6.38, 22.48], [2.67, 10.14, 22.48], [3.29, 6.47, 22.43], [0.72, 10.04, 22.59], [0.14, 8.86, 24.06], [2.74, 7.51, 23.97], [3.46, 9.3, 24.01], [0.85, 7.13, 24.08], [0.29, 3.62, 43.72], [4.27, 4.94, 42.91], [1.09, 10.49, 43.09], [0.0, 9.03, 43.8], [5.03, 1.03, 42.92], [2.39, 1.18, 42.78], [0.31, 6.5, 42.78], [2.92, 6.6, 42.67], [2.85, 9.76, 42.34], [4.16, 8.16, 42.28], [1.1, 2.61, 42.17], [2.77, 3.93, 41.98], [0.24, 10.12, 41.28], [3.71, 0.51, 41.34], [1.5, 6.19, 41.09], [0.17, 4.43, 41.19], [0.09, 7.72, 40.59], [2.66, 7.86, 40.38], [5.07, 1.94, 40.48], [2.45, 2.04, 40.3], [3.13, 5.47, 39.95], [3.77, 3.58, 39.91], [1.3, 9.28, 39.63], [3.03, 10.47, 39.67], [0.59, 5.99, 38.92], [3.92, 7.08, 38.86], [1.24, 1.78, 38.59], [0.48, 10.96, 38.6], [5.13, 3.43, 38.27], [2.55, 3.52, 38.11], [5.14, 8.59, 38.09], [2.54, 8.68, 37.93], [3.12, 1.16, 37.64], [3.85, 10.32, 37.61], [1.24, 4.99, 37.32], [3.14, 6.06, 37.3], [0.55, 1.72, 36.53], [3.83, 2.8, 36.51], [1.26, 8.49, 36.23], [0.52, 6.62, 36.19], [5.13, 10.12, 35.91], [2.55, 10.21, 35.75], [5.14, 4.26, 35.72], [2.54, 4.35, 35.56], [3.12, 7.85, 35.28], [3.85, 5.98, 35.24], [1.24, 0.65, 34.96], [3.14, 1.73, 34.94], [0.55, 8.41, 34.17], [3.83, 9.49, 34.15], [1.26, 4.15, 33.87], [0.52, 2.28, 33.83], [5.13, 5.78, 33.55], [2.55, 5.87, 33.39], [5.14, 10.94, 33.36], [2.54, 0.01, 33.2], [3.12, 3.51, 32.92], [3.85, 1.64, 32.88], [1.24, 7.34, 32.59], [3.14, 8.41, 32.58], [0.55, 4.07, 31.8], [3.83, 5.15, 31.79], [1.26, 10.84, 31.5], [0.52, 8.97, 31.46], [5.13, 1.45, 31.18], [2.55, 1.54, 31.03], [5.14, 6.61, 31.0], [2.54, 6.66, 30.88], [3.14, 10.22, 30.59], [3.83, 8.34, 30.56], [1.23, 2.98, 30.21], [3.14, 4.05, 30.19], [0.54, 10.77, 29.45], [3.84, 0.82, 29.46], [1.27, 6.51, 29.19], [0.55, 4.63, 29.08], [5.12, 8.15, 28.82], [2.52, 8.26, 28.83], [5.12, 2.31, 28.56], [2.51, 2.27, 28.49], [3.2, 5.92, 28.27], [3.81, 3.98, 28.2], [1.2, 9.66, 27.84], [3.05, 10.8, 27.89], [0.66, 6.44, 27.1], [3.83, 7.54, 27.18], [1.24, 2.17, 26.73], [0.38, 0.31, 26.77], [0.07, 3.81, 26.04], [2.48, 3.96, 26.69], [5.12, 8.96, 26.21], [2.53, 8.95, 26.4], [2.82, 1.31, 25.62], [3.75, 10.57, 25.97], [1.5, 5.39, 25.67], [3.26, 6.47, 25.49]], "relaxed_positions_A": [[5.06, 0.73, 6.83], [2.46, 4.78, 6.83], [3.25, 0.93, 6.6], [0.66, 4.57, 6.6], [5.18, 3.65, 8.15], [2.59, 1.86, 8.15], [3.23, 3.68, 8.19], [0.64, 1.84, 8.19], [5.18, 0.91, 9.81], [2.59, 4.6, 9.81], [3.22, 0.93, 9.78], [0.63, 4.58, 9.78], [5.18, 3.67, 11.37], [2.59, 1.84, 11.37], [3.23, 3.67, 11.37], [0.64, 1.84, 11.37], [5.18, 0.92, 12.96], [2.59, 4.59, 12.96], [3.23, 0.92, 12.96], [0.64, 4.59, 12.96], [5.18, 3.67, 14.55], [2.59, 1.84, 14.55], [3.23, 3.67, 14.55], [0.64, 1.84, 14.55], [5.18, 0.92, 16.15], [2.59, 4.59, 16.15], [3.23, 0.92, 16.15], [0.64, 4.59, 16.15], [5.18, 3.67, 17.74], [2.59, 1.84, 17.74], [3.23, 3.67, 17.74], [0.64, 1.84, 17.74], [5.18, 0.91, 19.34], [2.58, 4.6, 19.31], [3.23, 0.92, 19.32], [0.63, 4.58, 19.35], [5.14, 3.64, 20.94], [2.57, 1.84, 20.89], [3.19, 3.68, 20.88], [0.61, 1.8, 20.96], [5.16, 0.86, 22.59], [2.52, 4.65, 22.44], [3.21, 0.95, 22.49], [0.55, 4.53, 22.59], [4.81, 3.49, 24.09], [2.37, 2.0, 23.9], [2.97, 3.79, 24.03], [0.49, 1.81, 24.17], [5.06, 6.24, 6.83], [2.46, 10.3, 6.83], [3.25, 6.45, 6.6], [0.66, 10.09, 6.6], [5.18, 9.17, 8.15], [2.59, 7.37, 8.15], [3.23, 9.19, 8.19], [0.64, 7.35, 8.19], [5.18, 6.42, 9.81], [2.59, 10.11, 9.81], [3.22, 6.44, 9.78], [0.63, 10.09, 9.78], [5.18, 9.19, 11.37], [2.59, 7.35, 11.37], [3.23, 9.19, 11.37], [0.64, 7.35, 11.37], [5.18, 6.43, 12.96], [2.59, 10.11, 12.96], [3.23, 6.43, 12.96], [0.64, 10.11, 12.96], [5.18, 9.19, 14.55], [2.59, 7.35, 14.55], [3.23, 9.19, 14.55], [0.64, 7.35, 14.55], [5.18, 6.43, 16.15], [2.59, 10.11, 16.15], [3.23, 6.43, 16.15], [0.64, 10.11, 16.15], [5.18, 9.19, 17.74], [2.59, 7.35, 17.74], [3.23, 9.19, 17.74], [0.64, 7.35, 17.74], [0.0, 6.42, 19.32], [2.6, 10.11, 19.32], [3.24, 6.43, 19.31], [0.65, 10.1, 19.34], [0.04, 9.17, 20.94], [2.62, 7.38, 20.88], [3.27, 9.21, 20.89], [0.67, 7.34, 20.9], [0.03, 6.37, 22.48], [2.66, 10.14, 22.49], [3.28, 6.47, 22.44], [0.72, 10.04, 22.6], [0.13, 8.86, 24.06], [2.73, 7.51, 23.97], [3.45, 9.3, 24.02], [0.84, 7.12, 24.09], [0.28, 3.62, 43.72], [4.27, 4.93, 42.91], [1.09, 10.49, 43.08], [0.0, 9.03, 43.8], [5.03, 1.03, 42.92], [2.38, 1.17, 42.77], [0.31, 6.5, 42.77], [2.92, 6.6, 42.67], [2.85, 9.76, 42.34], [4.16, 8.15, 42.27], [1.09, 2.61, 42.17], [2.77, 3.93, 41.98], [0.23, 10.12, 41.28], [3.7, 0.5, 41.34], [1.5, 6.19, 41.09], [0.16, 4.42, 41.19], [0.09, 7.71, 40.58], [2.66, 7.85, 40.38], [5.07, 1.94, 40.47], [2.45, 2.03, 40.3], [3.13, 5.47, 39.95], [3.77, 3.58, 39.91], [1.3, 9.27, 39.63], [3.03, 10.47, 39.67], [0.59, 5.98, 38.92], [3.91, 7.07, 38.86], [1.24, 1.77, 38.59], [0.47, 10.95, 38.6], [5.12, 3.43, 38.27], [2.55, 3.52, 38.11], [5.14, 8.59, 38.08], [2.53, 8.68, 37.92], [3.11, 1.16, 37.64], [3.85, 10.31, 37.6], [1.24, 4.98, 37.32], [3.13, 6.06, 37.3], [0.54, 1.71, 36.53], [3.83, 2.79, 36.51], [1.25, 8.48, 36.23], [0.52, 6.62, 36.19], [5.12, 10.12, 35.91], [2.55, 10.21, 35.75], [5.14, 4.25, 35.72], [2.53, 4.34, 35.56], [3.11, 7.84, 35.28], [3.85, 5.97, 35.24], [1.24, 0.64, 34.95], [3.13, 1.72, 34.94], [0.54, 8.4, 34.16], [3.83, 9.48, 34.15], [1.25, 4.15, 33.86], [0.52, 2.28, 33.82], [5.12, 5.78, 33.54], [2.55, 5.87, 33.39], [5.14, 10.94, 33.36], [2.53, 0.0, 33.2], [3.11, 3.51, 32.92], [3.85, 1.64, 32.88], [1.24, 7.33, 32.59], [3.13, 8.41, 32.57], [0.54, 4.06, 31.8], [3.83, 5.14, 31.79], [1.25, 10.83, 31.5], [0.52, 8.97, 31.46], [5.12, 1.44, 31.18], [2.55, 1.53, 31.02], [5.14, 6.6, 30.99], [2.53, 6.65, 30.88], [3.14, 10.22, 30.59], [3.83, 8.33, 30.55], [1.23, 2.98, 30.2], [3.14, 4.05, 30.19], [0.55, 10.77, 29.45], [3.84, 0.81, 29.45], [1.26, 6.51, 29.18], [0.55, 4.63, 29.08], [5.11, 8.15, 28.82], [2.51, 8.26, 28.83], [5.11, 2.3, 28.56], [2.5, 2.27, 28.49], [3.2, 5.92, 28.28], [3.81, 3.97, 28.19], [1.2, 9.66, 27.84], [3.06, 10.79, 27.89], [0.66, 6.44, 27.1], [3.82, 7.55, 27.17], [1.23, 2.18, 26.72], [0.37, 0.32, 26.77], [0.05, 3.82, 26.04], [2.48, 3.96, 26.68], [5.11, 8.96, 26.22], [2.52, 8.95, 26.39], [2.82, 1.31, 25.62], [3.74, 10.57, 25.95], [1.49, 5.4, 25.66], [3.25, 6.47, 25.5]], "largest_force_eV_per_A": 0.068}, "run_times": ["structure search with the learned potential PET-MAD and D3 (192 atoms): 391 s on 16 vCPUs (Intel Xeon).", "r²SCAN+rVV10 potentials and edges of a bulk crystal in our DFT code, 2 runs (4 to 12 atoms): 6 to 8 s each on 16 vCPUs (Intel Xeon).", "HSE06 band edges of a bulk crystal in our DFT code, 2 runs (4 to 12 atoms): 8 to 9 s each on 16 vCPUs (AMD EPYC, Intel Xeon).", "r²SCAN+rVV10 relaxation of a slab in our DFT code, 3 runs (96 to 192 atoms): 67 to 389 s each on 16 vCPUs (AMD EPYC, Intel Xeon).", "r²SCAN+rVV10 single point of a slab in our DFT code, 3 runs (96 to 192 atoms): 35 to 293 s each on 16 vCPUs (AMD EPYC)."]}